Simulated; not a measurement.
{"series": "Wet etching of SiF₃–N(SiH₃)₂ by F⁻", "what_changes": "the number of explicit waters", "about": "These values are gathered from the members' own records, and the series may have further members that aren't given here. A pair of members is compared in the methods that have both. The methods disagree on it if two put it in opposite orders, each by more than any stated margin, and it's otherwise too close to tell if one is within that margin. Signs are counted likewise. A percentage is null where the mean size is within the margin. Agreement between methods doesn't show that they're right.", "quantities": [{"quantity": "the free-energy barrier at 25 °C, in kJ/mol, as the largest rise from the separate reactants, their complex or an intermediate", "methods_and_checks": ["Each cluster is a free molecule, whose name gives the bond that breaks after a dash, or as atoms 1 and 2 of its SMILES, and one step's rate isn't a film's etch rate. The functionals' values are def2-TZVPD single points by PySCF 2.15.1, in SMD water unless another continuum is named, on B3LYP-D4's structures, which a learned potential proposed, and with B3LYP-D4's vibrations. Any CCSD(T) is Psi4 1.11's DLPNO, with MP2's correction to the basis limit and ωB97M-V's solvation. The separate reactants are the cluster alone, and the etchant with its waters, each at 1 mol/L but for water, which is pure. Every method's barrier is along the path whose top is the lowest found by ωB97M-V, though it may start from a minimum beside that path, and every method's highest free energy is on that same path, which needn't be the lowest by the other methods. These calculations missed their check against measurements. ωB97M-V's barriers are 13 kJ/mol (17%) off on average for molecules in water, and order 49 of 53 clearly different pairs rightly, but its differences are about as far off as the measured ones are large. Against films' etch rates it's 27 kJ/mol (30%) off for Si, Ge and their compounds, and 44 (54%) too low for metals' oxides. It orders only 24 of 35 clear pairs of films rightly, and wrongly makes nitride faster than silica in dilute HF, and Ge slower than Si in H₂O₂.", {"for": ["no further water molecules", "1 further water molecule"], "about": "The continuum alone hydrates a small ion too weakly, so with few waters the separate reactants lie too high, by tens of kJ/mol where there are none, and the levels above them are too low. The barrier can still be much higher, with so little water to carry a proton or hydrate the group that leaves."}], "members": [{"member": "no further water molecules", "note": "Associative. Its record lists a doubt.", "ωB97M-V": 165.2, "PBE0-D3(BJ)": 161.8, "r²SCAN-D4": 154.6, "LC-ωPBE-D3(BJ)": 178.3, "CCSD(T)": 156.0, "ωB97M-V in C-PCM": 164.8}, {"member": "1 further water molecule", "note": "Associative.", "ωB97M-V": 73.3, "PBE0-D3(BJ)": 69.7, "r²SCAN-D4": 61.7, "LC-ωPBE-D3(BJ)": 70.0, "CCSD(T)": 81.5, "ωB97M-V in C-PCM": 70.1}, {"member": "2 further water molecules", "note": "Associative.", "ωB97M-V": 59.1, "PBE0-D3(BJ)": 51.3, "r²SCAN-D4": 39.7, "LC-ωPBE-D3(BJ)": 50.3, "CCSD(T)": 72.2, "ωB97M-V in C-PCM": 56.8}, {"member": "3 further water molecules", "note": "Associative.", "ωB97M-V": 61.0, "PBE0-D3(BJ)": 55.0, "r²SCAN-D4": 42.3, "LC-ωPBE-D3(BJ)": 54.9, "CCSD(T)": 76.4, "ωB97M-V in C-PCM": 60.2}, {"member": "4 further water molecules", "note": "Associative.", "ωB97M-V": 54.9, "PBE0-D3(BJ)": 51.9, "r²SCAN-D4": 45.5, "LC-ωPBE-D3(BJ)": 55.4, "ωB97M-V in C-PCM": 58.6}, {"member": "6 further water molecules", "note": "Associative.", "ωB97M-V": 49.0, "PBE0-D3(BJ)": 41.7, "r²SCAN-D4": 34.6, "LC-ωPBE-D3(BJ)": 41.1, "ωB97M-V in C-PCM": 44.6}], "agreement": {"margin": 4.0, "all methods": {"on_each_member's_sign": {"agree": 6, "disagree": 0}, "on_each_pair's_order": {"agree": 12, "disagree": 1, "too_close_to_tell": 2}}, "PBE0-D3(BJ) against ωB97M-V": {"on_each_member's_sign": {"agree": 6, "disagree": 0}, "on_each_pair's_order": {"agree": 12, "disagree": 0, "too_close_to_tell": 3}, "mean_difference": -5.18, "mean_absolute_difference_as_percent_of_the_mean_size": 6.7, "mean_absolute_difference_in_changes_between_members_as_percent_of_their_mean_size": 6.0}, "r²SCAN-D4 against ωB97M-V": {"on_each_member's_sign": {"agree": 6, "disagree": 0}, "on_each_pair's_order": {"agree": 12, "disagree": 1, "too_close_to_tell": 2}, "mean_difference": -14.0, "mean_absolute_difference_as_percent_of_the_mean_size": 18.2, "mean_absolute_difference_in_changes_between_members_as_percent_of_their_mean_size": 12.1}, "LC-ωPBE-D3(BJ) against ωB97M-V": {"on_each_member's_sign": {"agree": 6, "disagree": 0}, "on_each_pair's_order": {"agree": 12, "disagree": 1, "too_close_to_tell": 2}, "mean_difference": -2.08, "mean_absolute_difference_as_percent_of_the_mean_size": 8.6, "mean_absolute_difference_in_changes_between_members_as_percent_of_their_mean_size": 21.5}, "ωB97M-V in C-PCM against ωB97M-V": {"on_each_member's_sign": {"agree": 6, "disagree": 0}, "on_each_pair's_order": {"agree": 12, "disagree": 0, "too_close_to_tell": 3}, "mean_difference": -1.23, "mean_absolute_difference_as_percent_of_the_mean_size": 3.2, "mean_absolute_difference_in_changes_between_members_as_percent_of_their_mean_size": 7.9}, "CCSD(T) against ωB97M-V": {"on_each_member's_sign": {"agree": 4, "disagree": 0}, "on_each_pair's_order": {"agree": 5, "disagree": 0, "too_close_to_tell": 1}, "mean_difference": 6.88, "mean_absolute_difference_as_percent_of_the_mean_size": 12.8, "mean_absolute_difference_in_changes_between_members_as_percent_of_their_mean_size": 23.8}}}, {"quantity": "the path's highest free energy above the separate reactants at 25 °C, in kJ/mol", "methods_and_checks": ["Each cluster is a free molecule, whose name gives the bond that breaks after a dash, or as atoms 1 and 2 of its SMILES, and one step's rate isn't a film's etch rate. The functionals' values are def2-TZVPD single points by PySCF 2.15.1, in SMD water unless another continuum is named, on B3LYP-D4's structures, which a learned potential proposed, and with B3LYP-D4's vibrations. Any CCSD(T) is Psi4 1.11's DLPNO, with MP2's correction to the basis limit and ωB97M-V's solvation. The separate reactants are the cluster alone, and the etchant with its waters, each at 1 mol/L but for water, which is pure. Every method's barrier is along the path whose top is the lowest found by ωB97M-V, though it may start from a minimum beside that path, and every method's highest free energy is on that same path, which needn't be the lowest by the other methods. These calculations missed their check against measurements. ωB97M-V's barriers are 13 kJ/mol (17%) off on average for molecules in water, and order 49 of 53 clearly different pairs rightly, but its differences are about as far off as the measured ones are large. Against films' etch rates it's 27 kJ/mol (30%) off for Si, Ge and their compounds, and 44 (54%) too low for metals' oxides. It orders only 24 of 35 clear pairs of films rightly, and wrongly makes nitride faster than silica in dilute HF, and Ge slower than Si in H₂O₂.", {"for": ["no further water molecules", "1 further water molecule"], "about": "The continuum alone hydrates a small ion too weakly, so with few waters the separate reactants lie too high, by tens of kJ/mol where there are none, and the levels above them are too low. The barrier can still be much higher, with so little water to carry a proton or hydrate the group that leaves."}], "members": [{"member": "no further water molecules", "ωB97M-V": 48.4, "PBE0-D3(BJ)": 50.6, "r²SCAN-D4": 32.2, "LC-ωPBE-D3(BJ)": 69.4, "CCSD(T)": 40.0, "ωB97M-V in C-PCM": 47.9}, {"member": "1 further water molecule", "ωB97M-V": 30.2, "PBE0-D3(BJ)": 33.9, "r²SCAN-D4": 28.5, "LC-ωPBE-D3(BJ)": 35.4, "CCSD(T)": 32.6, "ωB97M-V in C-PCM": 33.3}, {"member": "2 further water molecules", "ωB97M-V": 30.7, "PBE0-D3(BJ)": 34.3, "r²SCAN-D4": 28.0, "LC-ωPBE-D3(BJ)": 33.9, "CCSD(T)": 34.7, "ωB97M-V in C-PCM": 36.8}, {"member": "3 further water molecules", "ωB97M-V": 32.2, "PBE0-D3(BJ)": 36.4, "r²SCAN-D4": 29.6, "LC-ωPBE-D3(BJ)": 35.2, "CCSD(T)": 51.6, "ωB97M-V in C-PCM": 38.9}, {"member": "4 further water molecules", "ωB97M-V": 47.9, "PBE0-D3(BJ)": 51.9, "r²SCAN-D4": 45.5, "LC-ωPBE-D3(BJ)": 55.4, "ωB97M-V in C-PCM": 48.9}, {"member": "6 further water molecules", "ωB97M-V": 36.7, "PBE0-D3(BJ)": 39.2, "r²SCAN-D4": 32.7, "LC-ωPBE-D3(BJ)": 41.1, "ωB97M-V in C-PCM": 37.7}], "agreement": {"margin": 4.0, "all methods": {"on_each_member's_sign": {"agree": 6, "disagree": 0}, "on_each_pair's_order": {"agree": 6, "disagree": 2, "too_close_to_tell": 7}}, "PBE0-D3(BJ) against ωB97M-V": {"on_each_member's_sign": {"agree": 6, "disagree": 0}, "on_each_pair's_order": {"agree": 10, "disagree": 0, "too_close_to_tell": 5}, "mean_difference": 3.37, "mean_absolute_difference_as_percent_of_the_mean_size": 8.9, "mean_absolute_difference_in_changes_between_members_as_percent_of_their_mean_size": 9.9}, "r²SCAN-D4 against ωB97M-V": {"on_each_member's_sign": {"agree": 6, "disagree": 0}, "on_each_pair's_order": {"agree": 7, "disagree": 0, "too_close_to_tell": 8}, "mean_difference": -4.93, "mean_absolute_difference_as_percent_of_the_mean_size": 13.1, "mean_absolute_difference_in_changes_between_members_as_percent_of_their_mean_size": 52.6}, "LC-ωPBE-D3(BJ) against ωB97M-V": {"on_each_member's_sign": {"agree": 6, "disagree": 0}, "on_each_pair's_order": {"agree": 11, "disagree": 0, "too_close_to_tell": 4}, "mean_difference": 7.38, "mean_absolute_difference_as_percent_of_the_mean_size": 19.6, "mean_absolute_difference_in_changes_between_members_as_percent_of_their_mean_size": 70.5}, "ωB97M-V in C-PCM against ωB97M-V": {"on_each_member's_sign": {"agree": 6, "disagree": 0}, "on_each_pair's_order": {"agree": 9, "disagree": 0, "too_close_to_tell": 6}, "mean_difference": 2.9, "mean_absolute_difference_as_percent_of_the_mean_size": 8.1, "mean_absolute_difference_in_changes_between_members_as_percent_of_their_mean_size": 36.3}, "CCSD(T) against ωB97M-V": {"on_each_member's_sign": {"agree": 4, "disagree": 0}, "on_each_pair's_order": {"agree": 2, "disagree": 1, "too_close_to_tell": 3}, "mean_difference": 4.35, "mean_absolute_difference_as_percent_of_the_mean_size": 24.2, "mean_absolute_difference_in_changes_between_members_as_percent_of_their_mean_size": 151.5}}}]}